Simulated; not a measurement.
{"formula": "Y3AlTiS7", "space_group": "P6_3", "property": "effective masses", "method": {"name": "r²SCAN without spin–orbit coupling or phonons, as the bare bands' conductivity masses, averaged over each edge's carriers at 300 K", "program": "The DFT code and BoltzTraP2 26.3.1", "known_error": "We have no test on magnets, whose masses depend strongly on the functional."}, "notes": ["A carrier's mass is the harmonic mean over directions.", "The distance to the next band is the least at one k-point, among the states within 0.1 eV of the edge.", "The moments are held in their order, which a real crystal may have lost at 300 K. Another order, even of nearly the same energy, can halve or double a heavy mass.", "Values are capped at 50 mₑ. A heavier mass is only rough, and the interpolation's noise can make it far too light.", "The remaining notes are on the crystal's structure and ground state.", "r²SCAN can choose the wrong magnetic order, or give one to a crystal that really has none."], "caution": "Some of these results are doubtful; see the notes after them.", "structure": {"cell": {"a": 9.618, "c": 6.227}, "sites": [["Y", "6c", 0.1538, 0.3801, 0], ["Al", "2b", "1/3", "2/3", 0.4262], ["Ti", "2a", 0, 0, 0.3411], ["S", "2b", "1/3", "2/3", 0.7862], ["S", "6c", 0.092, 0.5712, 0.2715], ["S", "6c", 0.1036, 0.2378, 0.5945]], "relaxed_in": "r²SCAN", "starting_structure": "a guess, made by putting other elements into another crystal's structure, and relaxing or resizing it with learned potentials"}, "values": {"electron_mass_mₑ": 1.0, "electron_masses_by_direction_mₑ": {"in the ab plane": "over 50", "along c": 0.34}, "electron_density_of_states_mass_mₑ": 5.3, "effective_density_of_conduction_states_at_300_K_per_cm3": 3.1e+20, "distance_to_the_next_conduction_band_of_its_spin_eV": 0.34, "hole_mass_mₑ": 1.0, "hole_masses_by_direction_mₑ": {"in the ab plane": "over 50", "along c": 0.34}, "hole_density_of_states_mass_mₑ": 5.1, "effective_density_of_valence_states_at_300_K_per_cm3": 2.8e+20, "distance_to_the_next_valence_band_of_its_spin_eV": 0.0}, "ground_state": {"method": "r²SCAN", "program": "dft", "energy_above_hull_meV_per_atom": 29, "magnetic_order": "antiferromagnetic", "kind_of_order_is_decided_in_this_method": false}, "notes_on_the_results": {"notes": ["Electrons: 190 mₑ in the ab plane and 0.34 along c, with a harmonic mean of 1.01. Their density-of-states mass, with all bands and valleys, is 5.30 mₑ. At the edge's own wavevector, the next band of its spin lies 0.68 eV higher. Among the states within 0.1 eV of the edge, that vertical distance falls to about 0.34 eV.", "Holes: over 67 mₑ in the ab plane and 0.34 along c, with a harmonic mean of 1.02. Their density-of-states mass, with all bands and valleys, is 5.05 mₑ. At the edge's own wavevector, the next band of its spin lies 0.13 eV lower. Among the states within 0.1 eV of the edge, that vertical distance falls to zero.", "The gap of these bands, 0.21 eV, is well under HSE06's, 1.23, but HSE06 can overstate the gaps of such compounds, so either may be the nearer.", "The real crystal may be a metal, without these band edges.", "The magnetic cell is twice as large as the crystal's primitive cell. That folds the bands, so the next band can be the same one, brought from another wavevector.", "The remaining notes are on the crystal's structure and ground state.", "The magnetic order is undecided, since the lowest states are too close to rank with confidence.", "A distortion to a lower symmetry strains the crystal by up to 0.5% and shifts atoms by up to 0.04 Å, which is averaged out in the structure that is given.", "Calculated moments can open a gap as narrow as this crystal's in one that is really a metal, as r²SCAN's do in TaSe₂, though a real gap may also be wider."]}, "run_times": {"this_property": ["r²SCAN single point with band energies, 7 runs (48 atoms, 48 k-points, spin-polarised): from 50 s (bands at 2 k-points) to 9.8 min (bands at 320 k-points) on 16 vCPUs (AMD EPYC), summing to 43 min.", "BoltzTraP2, band interpolation and Boltzmann transport (48 atoms, 12 bands, 663 irreducible k-points): 10 s on 4 vCPUs (Intel Xeon).", "Together these used 11 vCPU-hours."]}}